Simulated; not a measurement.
{"formula": "Ca3PtGe3", "space_group": "C2/m", "property": "plasma frequency and Fermi velocity", "method": {"name": "r²SCAN", "program": "The DFT code and BoltzTraP2 26.3.1", "known_error": "In our tests on 28 metals, its plasma frequencies missed the measured ones by 13% in the median and were mostly too high, most of all in the magnets Fe and FeSn, at 1.7 and 2.6 times the measured."}, "notes": ["BoltzTraP2 interpolated the bands from 614 irreducible k-points. The sums over the Fermi surface are at 300 K, without spin–orbit coupling. The plasma frequency is Drude's, unscreened. All electrons are taken to have one mean free path λ, which isn't calculated. Correlations that make electrons heavier are left out."], "structure": {"cell": {"a": 10.68, "b": 4.419, "c": 14.225, "beta": 110.38}, "sites": [["Ca", "4i", 0.0345, 0, 0.3815], ["Ca", "4i", 0.1009, 0, 0.922], ["Ca", "4i", 0.2442, 0, 0.2318], ["Pt", "4i", 0.2486, 0, 0.608], ["Ge", "4i", 0.361, 0, 0.4615], ["Ge", "4i", 0.3916, 0, 0.9238], ["Ge", "4i", 0.4606, 0, 0.7677]], "relaxed_in": "r²SCAN", "starting_structure": "a guess, made by putting other elements into another crystal's structure, and relaxing or resizing it with learned potentials"}, "values": {"plasma_frequency_eV": 3.01, "rms_fermi_velocity_1e5_m_per_s": 5.44, "resistivity_times_mean_free_path_1e-16_ohm_m2": 30.9, "lowest_plasma_frequency_eV": 1.97, "highest_plasma_frequency_eV": 4.2, "resistivity_times_mean_free_path_along_best_axis_1e-16_ohm_m2": 17.1, "resistivity_times_mean_free_path_along_worst_axis_1e-16_ohm_m2": 61.7}, "ground_state": {"method": "r²SCAN", "program": "dft", "energy_above_hull_meV_per_atom": 0, "magnetic_order": "none"}, "notes_on_the_results": {"notes": ["The plasma frequency is 4.20 eV along b, 2.39 at 15° from [101] and 1.97 at 2° from [10−1], with a root mean square of 3.01. On their own k-mesh, these sums have 0.26 states per eV and atom at the Fermi level.", "The resistivity times λ is 17.1 × 10⁻¹⁶ Ω m² along b, 44.6 at 23° from the normal to the bc plane and 61.7 at 7° from [10−1], with a harmonic mean of 30.9."]}, "run_times": {"this_property": ["r²SCAN single point with band energies, 5 runs (14 atoms, 144 k-points): from 17 s (bands at 82 k-points) to 41 s (bands at 320 k-points) on 16 vCPUs (AMD EPYC), summing to 2.7 min.", "BoltzTraP2, band interpolation and Boltzmann transport, 3 runs (14 atoms, 6 bands): from 2 s (82 irreducible k-points) to 3 s (614 irreducible k-points) on 4 vCPUs (Intel Xeon), summing to 8 s.", "Together these used 44 vCPU-minutes."]}}